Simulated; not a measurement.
{"formula": "FrYSe2", "space_group": "R-3m", "property": "relaxed structure and formation energy", "method": {"name": "r²SCAN+rVV10", "program": "dft", "known_error": "On compounds with a large volume per atom in our tests, it missed measured formation enthalpies by 0.06 eV per atom and volumes by 1.7% on average."}, "notes": ["A learned potential took the relaxation's first steps, and DFT finished it. No distortion of lower symmetry was looked for, except any that an order of spins or orbitals brings, so the crystal may be unstable against one.", "The values with spin–orbit coupling rest on a further run, with no atom moved. All the others leave it out.", "The hull is built from a list of measured and predicted phases of these elements, in the same method. Most of those were relaxed by a learned potential and then loosely by DFT, which in a few left the potential's cell as it was.", "Our list of phases has no other structure of this formula, so none was compared.", "Nearly all the compounds of Fr from which the hull is built are copies of like elements' compounds, so a missing competing phase is likelier than usual.", "Francium has no stable isotope, so this crystal is radioactive.", "The gap in r²SCAN+rVV10 is typically 20 to 30% too narrow, by our tests.", "With spin–orbit coupling a gap in r²SCAN+rVV10 is usually too narrow, so it needn't be nearer the real one than the gap without."], "structure": {"cell": {"a": 4.226, "c": 25.429}, "sites": [["Fr", "3a", 0, 0, 0], ["Y", "3b", 0, 0, 0.5], ["Se", "6c", 0, 0, 0.2276]], "relaxed_in": "r²SCAN+rVV10", "before_relaxation": {"source": "a guess, made by putting other elements into another crystal's structure, with its cell estimated from like compounds, by learned potentials and a fit to DFT's volumes", "space_group": "R-3m", "cell": {"a": 4.287, "c": 25.272}, "sites": [["Fr", "3a", 0, 0, 0], ["Y", "3b", 0, 0, 0.5], ["Se", "6c", 0, 0, 0.2285]]}}, "values": {"formation_energy_eV_per_atom": -1.999, "energy_above_hull_meV_per_atom": 0, "band_gap_eV": 2.14, "gap_is_direct": false, "least_direct_gap_eV": 2.59, "density_g_per_cm3": 5.95, "volume_Å3_per_atom": 32.77, "magnetic_order": "none", "formation_energy_with_spin_orbit_eV_per_atom": -2.002, "band_gap_with_spin_orbit_eV": 2.0, "least_direct_gap_with_spin_orbit_eV": 2.47, "dimensions_of_bonding": 3, "is_polar": false, "nearest_neighbours_Å": {"Y–Se": 2.89, "Fr–Se": 3.63}, "neighbours": {"Fr": "6 Se at 3.63 Å", "Y": "6 Se at 2.89 Å [YSe₆ octahedron, angles 86 to 94°]", "Se": "3 Y at 2.89 Å and 3 Fr at 3.63 Å"}, "lowest_mixture_of_other_formulas": [{"formula": "Fr3Y7Se12", "space_group": "Pmn2_1", "share_of_atoms": 0.786, "formation_energy_eV_per_atom": -2.11, "structure_is_by_analogy": true}, {"formula": "Fr2Se", "space_group": "Pnma", "share_of_atoms": 0.214, "formation_energy_eV_per_atom": -1.234, "structure_is_by_analogy": true}], "energy_above_that_mixture_meV_per_atom": -77}, "notes_on_the_results": {"notes": ["Through its 6 Se, Y shares edges with 6 Y. That count leaves out Fr.", "The formation energy is relative to bcc Fr (a calculated form, as the solid has never been made), hcp Y (ferromagnetic in r²SCAN+rVV10, unlike the real metal; the moments lower that metal by about 40 meV per Y atom) and trigonal Se.", "The relaxed crystal is itself among the listed phases, one built by analogy with a form of NaYSe₂.", "No moments survive from a start with parallel spins.", "The band gap is indirect, from Γ to the zone-boundary point k = (0, 0.5, 1). The least direct gap lies at Γ. Here k is in the reciprocal axes of the conventional cell."]}, "run_times": {"relaxation_and_ground_state": ["The learned potential PET-MAD, first guess at the structure, which DFT may not use (4 atoms): 13 s on 4 vCPUs (AMD EPYC).", "r²SCAN+rVV10 single point, 3 runs (4 atoms): from 13 s (49 k-points) to 32 s (81 k-points, spin-polarised) on 4 vCPUs (Intel Xeon), summing to 62 s.", "r²SCAN+rVV10 relaxation (4 atoms, 81 k-points, 5 steps): 56 s on 4 vCPUs (Intel Xeon).", "r²SCAN+rVV10 single point with band energies, 2 runs (4 atoms, 100 k-points): 15 s (bands at 8 k-points) and 17 s (bands at 50 k-points) on 4 vCPUs (Intel Xeon).", "r²SCAN+rVV10+SOC single point with band energies (4 atoms, 49 k-points, bands at 9 k-points): 47 s on 4 vCPUs (Intel Xeon).", "r²SCAN+rVV10+SOC single point with band energies (4 atoms, 49 k-points, with a search for the band edges over many further k-points): 44 s on 16 vCPUs (Intel Xeon).", "Together these used 26 vCPU-minutes."]}}